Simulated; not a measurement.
{"property": "nucleation of a metal on a surface: a small cluster", "metal": "Mo", "atoms": 2, "substrate": "Si(100)-(2×1), with one OH and one H on each dimer, and every OH on the same side of the row", "series": ["Mo clusters on Si(100)-(2×1), with one OH and one H on each dimer, and every OH on the same side of the row, by the number of atoms", "Clusters of 2 atoms on Si(100)-(2×1), with one OH and one H on each dimer, and every OH on the same side of the row, by the metal", "Clusters of 2 Mo atoms, by the substrate"], "slab": "The slab was cut from the bulk crystal, with 7 atomic layers and an H-capped back. The lowest 2 layers and their H are held. Its cell has 84 atoms.", "method": "Plane-wave PAW DFT, with a dipole correction, a 2×2 k-mesh shifted off Γ and 0.03 eV of Gaussian smearing, from which the energies are extrapolated to none. r²SCAN+rVV10 (cutoff 570 eV) chose the structures. PBEsol (510 eV) and rev-vdW-DF2 (510 eV) relaxed those again wherever they give a value, with no wider search. All are on r²SCAN+rVV10's lattice. HSE06+D3(BJ) (510 eV) gives single points on r²SCAN+rVV10's structures. In the DFT code each final energy had a search for lower electronic states with collinear spins, which doesn't try every magnetic order. There is no spin–orbit, zero-point or thermal term, and no vibrations were calculated. The free atom is in each method's lowest state, which needn't be the real atom's.", "search": "The learned potentials PET-MAD-S v1.6.0 and PET-OMat-S v1.0.0 (with D3) and a third one relaxed 486 random, grown and altered starts, some of them as deep as the lone adatom, and any that split or came within 4.3 Å of its periodic image was dropped. r²SCAN+rVV10 at 450 eV on a 1×1 k-mesh shifted off Γ began to relax 24 of their low structures, and went on with 8, of which 3 had the full settings. A potential also chose some of the relaxations' steps, but every structure here ends on DFT's own forces (at most 0.06 eV/Å, or 0.08 in the other relaxed methods). The lone adatom was relaxed from a structure that another search had found.", "definitions": "On the learned potentials most of this metal's clusters break bonds of this surface, so flat and heaped ones aren't compared. The energies are of the lowest structure that was met by relaxing clusters onto the surface, and include any reaction, so the binding against free atoms is only a lower bound. A positive binding is a gain.", "known_errors": "This method missed our own marks against measurements. In r²SCAN+rVV10, dimers' binding on metals had a median error of 47% (0.09 eV; always guessing the measured median gives 34%), too strong in 6 of 14, with the right sign in 10 of 11 changes over 0.1 eV. Lone atoms' binding, nearly all on metals, had a median error of 26% (0.53 eV; always guessing the measured median gives 15%), too strong in 21 of 26, with the right sign in 48 of 62 changes over 0.1 eV. Whether the flat cluster of six is the lower gave the observed wetting in 50 of 59 pairs, and wrongly said 'wets' in 9 and 'does not wet' in 0, while guessing that metals alone are wetted gets 50. No nitride, silica or passivated face was among these. A search of twice the effort from another seed, on 5 random pairs of this sort, ended over 0.1 eV lower for 3 of 10 structures and as much higher for 1 (by at most 0.6 eV, or 4% of that one's binding against free atoms).", "doubts": ["Some of these results are doubtful; see the notes after them."], "energies_eV": {"binding per atom, against lone adatoms": {"r²SCAN+rVV10": 0.19, "PBEsol": 0.25, "rev-vdW-DF2": 0.28, "HSE06+D3(BJ)": 0.12}, "energy per atom over the bulk metal": {"r²SCAN+rVV10": 2.17, "PBEsol": 1.78, "rev-vdW-DF2": 2.15}, "binding per atom, against free atoms": {"r²SCAN+rVV10": 3.82, "PBEsol": 5.34, "rev-vdW-DF2": 4.61, "HSE06+D3(BJ)": 3.76}}, "agreement_on_the_sign": {"binding per atom, against lone adatoms": "all 4 methods agree"}, "structures_in_r²SCAN+rVV10": {"surface_cell_ang": [[10.87, 0.0], [0.0, 10.87]], "lowest": {"shape": "a line", "distances_between_neighbours_ang": [3.22], "each_atom's_nearest_in_the_slab_ang": ["Si 2.38, Si 2.41, Si 2.46, Si 2.47, Si 2.53, Si 2.56", "Si 2.38, Si 2.48, Si 2.49, Si 2.56, Si 2.61"], "heights_over_the_clean_slab's_highest_atom_but_H_ang": [-2.77, -2.68], "slab_bonds_parted": {"Si–Si": 1}, "largest_move_of_a_slab_atom_but_H_ang": 1.1, "atoms'_Hirshfeld_moments_muB": [0.0, 0.0], "moment_of_the_cell_muB": 0.0, "highest_filled_and_lowest_empty_level_on_the_mesh_from_the_vacuum_eV": [-4.12, -3.63], "binding_within_the_cluster_lifted_off_and_frozen_eV": 0.87, "binding_of_that_frozen_cluster_to_the_slab_eV": 6.76, "distance_to_its_periodic_image_ang": 8.9, "atoms_from_its_middle_ang": ["Mo 1.14 -1.14 -0.04", "Mo -1.14 1.14 0.04"], "nearest_slab_atoms_ang": ["Si 0.18 0.14 1.76", "Si 2.42 -2.43 1.48", "Si -0.11 -2.71 -1.47", "Si 2.73 0.03 -1.53", "Si -2.72 -0.12 -1.39", "Si 0.06 2.75 -1.43", "Si -1.37 -1.41 0.14", "Si 1.46 1.41 -0.03", "Si -1.32 1.29 -2.70", "Si 1.33 -1.38 -2.83", "Si 1.32 -4.00 0.09", "Si 4.00 -1.36 0.08", "Si -4.07 1.32 0.02", "Si -1.33 4.08 0.03", "Si -3.12 3.11 1.25"]}}, "states_in_HSE06+D3(BJ)": {"lowest": {"moment_of_the_cell_muB": 0.0, "highest_filled_and_lowest_empty_level_on_the_mesh_from_the_vacuum_eV": [-4.29, -3.49]}, "clean slab": {"band_edges_from_the_vacuum_on_a_2x2_mesh_through_Gamma_eV": [-5.15, -3.41]}}, "lone_adatom": {"binding_against_the_free_atom_eV": {"r²SCAN+rVV10": 3.63, "PBEsol": 5.08, "rev-vdW-DF2": 4.33, "HSE06+D3(BJ)": 3.65}, "in_r²SCAN+rVV10": {"each_atom's_nearest_in_the_slab_ang": ["Si 2.30, Si 2.35, Si 2.36, Si 2.39"], "heights_over_the_clean_slab's_highest_atom_but_H_ang": [-2.9], "slab_bonds_parted": {"Si–Si": 1}, "largest_move_of_a_slab_atom_but_H_ang": 0.62, "bader_charge_e": -0.07, "atoms'_Hirshfeld_moments_muB": [0.0], "moment_of_the_cell_muB": 0.0, "highest_filled_and_lowest_empty_level_on_the_mesh_from_the_vacuum_eV": [-4.15, -3.55]}}, "free_atom's_unpaired_electrons": {"r²SCAN+rVV10": 6.0, "PBEsol": 6.0, "rev-vdW-DF2": 6.0, "HSE06+D3(BJ)": 6.0}, "bulk_metal_cohesive_energy_eV": {"r²SCAN+rVV10": 5.99, "PBEsol": 7.12, "rev-vdW-DF2": 6.76}, "clean_slab_in_r²SCAN+rVV10": {"band_edges_from_the_vacuum_on_a_2x2_mesh_through_Gamma_eV": [-4.86, -3.55]}, "notes_on_the_results": {"doubts": ["Under the lone adatom, a slab atom over 4.5 Å away moved by 1.6 Å, so its energy may include a change of the surface itself.", "The lone adatom lies 2.9 Å below the slab's highest atom but H, and so in the surface or a hollow of it.", "Under the lowest cluster, a slab atom over 4.5 Å away moved by 1.8 Å, so its energy may include a change of the surface itself.", "An atom of the lowest cluster lies 2.8 Å below the slab's highest atom but H, and so in the surface or a hollow of it.", "The cluster that the energies use lies wholly beneath the slab's top layer, so they say nothing of how the metal binds to this surface or wets it.", "On the learned potentials, bonds of the slab parted under 77% of the clusters of four that were let down on it. Such structures are many, so a lower one may well have been missed, for the lone adatom too."]}, "run_times": ["relaxations with a learned potential, and not DFT, 3 runs (85 to 86 atoms): 8 to 17 s each on one shared H100.", "search for a cluster's structures on the learned potential PET-MAD-S v1.6.0, 2 runs (85 to 86 atoms): 633 to 1,730 s each on 8 vCPUs (AMD EPYC, Intel Xeon).", "search for a cluster's structures on the learned potential PET-OMat-S v1.0.0, 2 runs (85 to 86 atoms): 549 to 941 s each on 8 vCPUs (AMD EPYC).", "r²SCAN+rVV10 points of a first look at a cluster, in the DFT code, 9 runs (85 to 86 atoms): 143 to 346 s each on 8 vCPUs (AMD EPYC, AMD EPYC 9755, Intel Xeon).", "r²SCAN+rVV10 points of a first look at a cluster (first steps chosen on PET-MAD-S v1.6.0, corrected to them), in the DFT code, 5 runs (85 to 86 atoms): 158 to 723 s each on 8 vCPUs (AMD EPYC, AMD EPYC 9755, Intel Xeon).", "r²SCAN+rVV10 points of a first look at a cluster (first steps chosen on PET-OMat-S v1.0.0, corrected to them), in the DFT code, 6 runs (85 to 86 atoms): 123 to 351 s each on 8 vCPUs (AMD EPYC, Intel Xeon).", "r²SCAN+rVV10 points that relax a cluster, in the DFT code, 3 runs (85 to 86 atoms): 184 to 385 s each on 8 vCPUs (AMD EPYC 9755, Intel Xeon).", "r²SCAN+rVV10 points that relax a cluster (first steps chosen on PET-MAD-S v1.6.0, corrected to them), in the DFT code, 3 runs (85 to 86 atoms): 38 to 287 s each on 8 vCPUs (AMD EPYC, Intel Xeon).", "r²SCAN+rVV10 points that relax a cluster, with the search for lower states, in the DFT code (86 atoms): 352 s on 16 vCPUs (Intel Xeon 6975P-C).", "search for a cluster's structures at the lone adatom's depth, on the learned potential PET-MAD-S v1.6.0, 4 runs (86 atoms): 92 to 192 s each on 16 vCPUs (AMD EPYC, Intel Xeon).", "search for a cluster's structures at the lone adatom's depth, on the learned potential PET-OMat-S v1.0.0, 4 runs (86 atoms): 165 to 235 s each on 16 vCPUs (AMD EPYC, Intel Xeon).", "r²SCAN+rVV10 points of a first look at a cluster (first steps chosen on PET-MAD-S v1.6.0, corrected to them), in the DFT code, 5 runs (86 atoms): 22 to 30 s each on one H100.", "r²SCAN+rVV10 points of a first look at a cluster (first steps chosen on PET-OMat-S v1.0.0, corrected to them), in the DFT code, 6 runs (86 atoms): 20 to 35 s each on one H100.", "r²SCAN+rVV10 points that relax a cluster (first steps chosen on PET-MAD-S v1.6.0, corrected to them), in the DFT code, 3 runs (86 atoms): 27 to 30 s each on one H100.", "r²SCAN+rVV10 points that relax a cluster (first steps chosen on PET-OMat-S v1.0.0, corrected to them), in the DFT code, 2 runs (86 atoms): 24 to 25 s each on one H100.", "r²SCAN+rVV10 points that relax a cluster, with the search for lower states (first steps chosen on PET-MAD-S v1.6.0, corrected to them), in the DFT code, 2 runs (86 atoms): 34 to 54 s each on one H100.", "PBEsol points that relax a cluster, with the search for lower states (first steps chosen on PET-MAD-S v1.6.0, corrected to them), in the DFT code (86 atoms): 26 s on one H100.", "rev-vdW-DF2 points that relax a cluster, with the search for lower states (first steps chosen on PET-MAD-S v1.6.0, corrected to them), in the DFT code (86 atoms): 47 s on one H100.", "HSE06+D3(BJ) single point of a cluster on its slab, with the search for lower states, in the DFT code, 3 runs (85 to 86 atoms): 38 to 63 s each on one H100.", "r²SCAN+rVV10 single points of a cluster lifted off its slab, with the search for lower states, in the DFT code (2 atoms): 15 s on one H100.", "r²SCAN+rVV10 points that relax a cluster, with the search for lower states, in the DFT code, 2 runs (85 to 86 atoms): 19 to 35 s each on one H100.", "r²SCAN+rVV10 relaxation of a clean slab (84 atoms): 147 s on 16 vCPUs (Intel Xeon).", "test of whether clusters break a slab's bonds, on the learned potential PET-MAD-S v1.6.0 (88 atoms): 383 s on 4 vCPUs (AMD EPYC).", "test of whether clusters break a slab's bonds, on the learned potential PET-OMat-S v1.0.0 (88 atoms): 360 s on 4 vCPUs (AMD EPYC).", "drawing of a cluster's random starts, 5 runs (85 to 87 atoms): 3 s each on 4 vCPUs (AMD EPYC).", "r²SCAN+rVV10 points that relax a cluster, with the search for lower states (first steps chosen on PET-MAD-S v1.6.0, corrected to them), in the DFT code, 2 runs (85 atoms): 270 to 401 s each on 16 vCPUs (AMD EPYC, AMD EPYC 9755).", "PBEsol relaxation of a clean slab, 2 runs (84 atoms): 34 to 53 s each on 16 vCPUs (AMD EPYC, Intel Xeon Platinum 8488C).", "PBEsol points that relax a cluster, with the search for lower states (first steps chosen on PET-MAD-S v1.6.0, corrected to them), in the DFT code (85 atoms): 71 s on 16 vCPUs (AMD EPYC).", "rev-vdW-DF2 relaxation of a clean slab, 2 runs (84 atoms): 42 to 206 s each on 16 vCPUs (AMD EPYC, Intel Xeon 6975P-C).", "rev-vdW-DF2 points that relax a cluster, with the search for lower states (first steps chosen on PET-MAD-S v1.6.0, corrected to them), in the DFT code (85 atoms): 180 s on 16 vCPUs (AMD EPYC).", "PBEsol points that relax a cluster, with the search for lower states, in the DFT code (85 atoms): 15 s on one H100.", "rev-vdW-DF2 points that relax a cluster, with the search for lower states, in the DFT code (85 atoms): 29 s on one H100.", "r²SCAN+rVV10 single point of a clean slab, with the search for lower states, in the DFT code (84 atoms): 63 s on 16 vCPUs (AMD EPYC).", "r²SCAN+rVV10 states of a free atom in the DFT code (1 atoms): 34 s on 8 vCPUs (AMD EPYC).", "r²SCAN+rVV10 relaxation of a bulk metal in the DFT code (1 atoms): 11 s on 8 vCPUs (AMD EPYC).", "r²SCAN+rVV10 single point of a clean slab, for its band edges, in the DFT code (84 atoms): 10 s on 32 vCPUs (AMD EPYC).", "PBEsol single point of a clean slab, with the search for lower states, in the DFT code (84 atoms): 29 s on 16 vCPUs (AMD EPYC).", "PBEsol states of a free atom in the DFT code (1 atoms): 13 s on 8 vCPUs (AMD EPYC).", "PBEsol relaxation of a bulk metal in the DFT code (1 atoms): 8 s on 8 vCPUs (AMD EPYC).", "rev-vdW-DF2 single point of a clean slab, with the search for lower states, in the DFT code (84 atoms): 103 s on 16 vCPUs (AMD EPYC 9755).", "rev-vdW-DF2 states of a free atom in the DFT code (1 atoms): 24 s on 8 vCPUs (AMD EPYC).", "rev-vdW-DF2 relaxation of a bulk metal in the DFT code (1 atoms): 8 s on 8 vCPUs (AMD EPYC).", "HSE06+D3(BJ) single point of a clean slab, with the search for lower states, in the DFT code (84 atoms): 336 s on 32 vCPUs (AMD EPYC).", "HSE06+D3(BJ) states of a free atom in the DFT code (1 atoms): 25 s on 8 vCPUs (AMD EPYC).", "HSE06+D3(BJ) single point of a clean slab, for its band edges, in the DFT code (84 atoms): 23 s on 32 vCPUs (AMD EPYC)."]}